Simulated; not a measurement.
{"property": "how strain changes a point defect's energies", "host": "α-quartz", "formula": "SiO2", "defect": "F on a site of O paired with an interstitial F", "symbol": "F_O–F_i", "method": "Plane-wave PAW DFT, in a supercell of 144 sites with one k-point away from Γ, Gaussian smearing of 0.01 eV and no symmetry, at 0 K and without vibrations, dispersion or spin–orbit coupling. Each charge starts from its own lowest site, structure and spin, which a search of many sites, rebonded shapes and random moves had found in r²SCAN and HSE06, without strain and with an older build. HSE06 relaxed the atoms to 0.005 eV/Å without strain, and to 0.01 at each strain of the series. DD-r²SCAN and r²SCAN each moved the atoms again, without strain. Each method has its own lattice and elastic constants, and its cutoff's middle is 510 eV in HSE06, 570 eV in DD-r²SCAN and 570 eV in r²SCAN. DD-r²SCAN is a dielectric-dependent global hybrid on r²SCAN, whose 41.7% of exact exchange is the inverse of r²SCAN's optical permittivity. G₀W₀ gives only the slope of the host's gap, on r²SCAN's orbitals and lattice and among 4×4×2 k-points, and warned that its gap or screening isn't converged. Each relaxed cell was searched for lower electronic states. A strained one starts from the unstrained structure and magnetic order, so another form may come lower under strain. Dipoles come from the stress less the perfect supercell's, averaged over the defect's own symmetry. Charged formation energies have Kumagai and Oba's correction, with r²SCAN's static permittivity and its slope in the strain. Their dipoles take the band edge's own slope, in place of the program's estimated offset.", "known_error": "Against measurements, and as a share of their mean size, HSE06 missed the volumes of 12 dopants in Si, Ge, GaAs and diamond by 20% on average, the pressure shifts of 16 levels in Si, Ge, GaAs and InP by 19%, and the traceless dipoles of 6 defects in Si and diamond by 26%, with every clear sign right. Most of those levels' shifts are largely the band's own. No other host was checked, and so no oxide or nitride.", "definitions": "Strain and stress are positive in tension. The conventional cell's a lies along x and its b in the plane of x and y, and tensors are listed as xx, yy, zz, yz, xz and xy. The elastic dipole is minus the formation energy's slope in the strain, with the atoms' chemical potentials fixed. The relaxation volume is that energy's slope in the pressure, where 1 Å³ is 6.24 meV/GPa. It's the crystal's change of volume at a fixed number of sites. An atom's listed neighbours are only its nearest, and may leave out bonds that are over about a tenth longer. A charged defect's values depend on where its electrons go, and have the Fermi level tied to the valence band's top unless they name the conduction band. Where a strain splits either edge, dipoles and slopes take its mean, while the series takes the highest valence state and the lowest conduction one. Under biaxial strain the crystal is a film on the named plane with a free face, and under uniaxial stress a bar along the named direction with free sides, both by linear elasticity. Planes or directions that are alike in HSE06 are listed apart where another method tells them apart. They may be alike only by chance. Otherwise that method's state has less symmetry, or a slight distortion was averaged away in HSE06, and then which of them is singled out is arbitrary. Slopes are for the printed orientation under each equivalent plane or direction. The series takes at each sign the one that lowers the energy most, as if the defect could turn. Each charge is oriented and turned by itself, so the difference of two charges' printed slopes needn't be a level's. The values hold only for the printed form and its copies under the host's symmetry. Any form on an unlike site or along an unlike bond wasn't strained, though it can lie close in energy and have slopes of the other sign.", "notes": ["In this host relaxation volumes, and the slopes that follow from them, can depend on the supercell's size. In r²SCAN a larger supercell changed 5 of 14 tested states' relaxation volumes in this host by 12 to 26%.", "A charged state's volume from the pressure series' energies is rough in this host. A level that involves a strongly relaxed state can depend on the cell. ", "At the charge -2: In the search this pair lay above its separated parts at every Fermi level, so it isn't bound, and would last only while they can't move."], "host_crystal": {"space_group": "P3_221", "a_b_c_Å": {"HSE06": [4.982, 4.982, 5.467], "DD-r²SCAN": [4.904, 4.904, 5.392], "r²SCAN": [4.919, 4.919, 5.416]}, "volume_per_atom_Å3": {"HSE06": 13.06, "DD-r²SCAN": 12.48, "r²SCAN": 12.61}, "bulk_modulus_GPa": {"HSE06": 32, "DD-r²SCAN": 36, "r²SCAN": 38}, "elastic_constants_in_HSE06_GPa": {"C11": 87, "C12": -3, "C13": 7, "C14": 20, "C24": -20, "C33": 94, "C44": 55, "C56": 20, "C66": 45}, "band_gap_eV": {"HSE06": 7.7, "DD-r²SCAN": 10.63, "r²SCAN": 6.61}, "gap_under_pressure_meV_per_GPa": {"HSE06": 105.0, "DD-r²SCAN": 129.0, "r²SCAN": 93.1, "G₀W₀": 77.2}, "dipole_to_add_per_unit_charge_for_the_conduction_band_in_HSE06_eV": [3.5, 3.5, 3.0, 0.0, 0.0, 0.0]}, "states": [{"charge": 0, "net_spin_μB": 0, "structure_in_HSE06": {"point_group_within_0.1_Å": "1", "in_words": "One F has 1 Si at 1.58 Å, and lies 0.41 Å from a site of O, which in the perfect crystal has 2 neighbours at a mean 1.61 Å. One F lies between the sites, with 1 Si at 1.58 Å. One Si lies between the sites, with 1 F at 1.58 Å and 3 O at 1.59 to 1.61 Å. A site of Si, which in the perfect crystal has 4 neighbours at a mean 1.61 Å, is empty, with 3 O at 1.54 to 1.66 Å and 1 F at 1.96 Å from its middle. In all, the count of empty sites is 1, and that of guests and atoms off their own sites 4. The host's other largest moves are O by 0.32 Å and O by 0.31 Å.", "nearest_atoms_Å": ["O 0.58 -0.79 -0.57", "F -1.88 -0.56 -0.83", "Si -0.65 0.12 -0.11", "F 1.67 0.95 1.12", "Si 2.62 0.19 2.14", "O -0.58 1.62 -0.68", "O -1.01 0.07 1.45", "O -3.25 -1.16 -2.83", "O 2.29 -2.67 -0.55"]}, "Bader_charges_and_volumes_in_HSE06": "F -0.87 e and 16.4 Å³; F -0.89 e and 13.1 Å³; Si +3.36 e and 2.6 Å³; the perfect host's O -1.68 e and 18.2 Å³; the perfect host's Si +3.35 e and 2.7 Å³", "elastic_dipole_eV": {"HSE06": [7.8, 6.0, 6.0, 1.4, 4.3, -1.3], "DD-r²SCAN": [8.0, 7.4, 6.5, 0.9, 3.6, -1.9], "r²SCAN": [8.3, 7.7, 6.5, 0.7, 3.4, -2.0]}, "relaxation_volume_Å3": {"HSE06": 33.2, "DD-r²SCAN": 32.8, "r²SCAN": 31.8}, "slopes_of_the_formation_energy": {"meV_per_%_of_biaxial_strain": {"(0 0 1)": {"HSE06": -129, "DD-r²SCAN": -144, "r²SCAN": -144}}, "meV_per_%_of_strain_under_uniaxial_stress": {"[1 0 0]": {"HSE06": -66, "DD-r²SCAN": -61, "r²SCAN": -61}, "[1 1 0]": {"HSE06": -33, "DD-r²SCAN": -30, "r²SCAN": -29}, "[0 1 0]": {"HSE06": -86, "DD-r²SCAN": -93, "r²SCAN": -90}}}}, {"charge": -2, "net_spin_μB": 0, "structure_in_HSE06": {"point_group_within_0.1_Å": "1", "in_words": "One F lies between the sites, with 1 Si at 1.71 Å. One F lies between the sites, with 1 Si at 1.70 Å. One O has 1 Si at 1.57 Å and 1 Si at 1.75 Å, and lies 0.57 Å from a site of O, which in the perfect crystal has 2 neighbours at a mean 1.61 Å. A site of O, which in the perfect crystal has 2 neighbours at a mean 1.61 Å, is empty, with 1 Si at 1.23 Å and 1 Si at 1.40 Å from its middle. The host's other largest moves are O by 0.59 Å, Si by 0.53 Å, O by 0.41 Å and O by 0.35 Å.", "nearest_atoms_Å": ["F -1.02 0.01 0.88", "O -0.49 -1.16 -1.17", "F 0.62 0.91 -0.69", "Si 0.43 -0.54 0.19", "Si 1.57 0.97 1.80", "Si -1.94 -1.04 -1.75", "O 0.31 -2.02 1.13", "O -1.58 -3.96 1.05", "O 0.17 6.45 1.02"]}, "Bader_charges_and_volumes_in_HSE06": "F -0.90 e and 12.9 Å³; F -0.90 e and 13.6 Å³; O -1.65 e and 16.2 Å³", "elastic_dipole_eV": {"HSE06": [5.5, 3.5, 4.0, 1.8, -0.9, -0.9], "DD-r²SCAN": [5.5, 4.8, 4.1, 2.0, -0.5, -0.8], "r²SCAN": [5.6, 5.4, 3.8, 1.6, -0.3, -0.9]}, "relaxation_volume_Å3": {"HSE06": 21.7, "DD-r²SCAN": 21.7, "r²SCAN": 21.2}, "relaxation_volume_with_the_Fermi_level_at_the_conduction_band_Å3": {"HSE06": -11.9, "DD-r²SCAN": -19.6, "r²SCAN": -8.6}, "slopes_of_the_formation_energy": {"meV_per_%_of_biaxial_strain": {"(0 0 1)": {"HSE06": -83, "DD-r²SCAN": -97, "r²SCAN": -101}}, "meV_per_%_of_strain_under_uniaxial_stress": {"[1 0 0]": {"HSE06": -44, "DD-r²SCAN": -37, "r²SCAN": -38}, "[1 1 0]": {"HSE06": -33, "DD-r²SCAN": -37, "r²SCAN": -37}, "[0 1 0]": {"HSE06": -43, "DD-r²SCAN": -50, "r²SCAN": -52}}}}], "levels": [{"transition": "(0/-2)", "above_the_valence_band_eV": {"HSE06": 7.1, "DD-r²SCAN": 9.01, "r²SCAN": 6.17}, "growth_of_its_distance_from_the_valence_band_meV_per_GPa": {"HSE06": -36, "DD-r²SCAN": -35, "r²SCAN": -33}, "growth_of_its_distance_from_the_conduction_band_meV_per_GPa": {"HSE06": 141, "DD-r²SCAN": 164, "r²SCAN": 126}}], "agreement_of_the_methods": "Each of the defect's volumes and slopes has 3 methods. Of the 13 that aren't close to zero, they agree on every sign, and their range is a median 11% of the largest size. They agree on the order of the charges' volumes.", "series_in_HSE06": {"hydrostatic_pressure": {"volume_change_%": [-1.5, 0.0, 1.5], "pressure_GPa": [0.52, 0.0, -0.45], "band_gap_eV": [7.754, 7.702, 7.649], "charge_0": {"change_in_formation_energy_meV": [103, 0, -97], "mean_distance_from_F_to_its_1_nearest_Si_Å": [1.579, 1.579, 1.579]}, "charge_-2": {"change_in_formation_energy_meV": [71, 0, -78], "mean_distance_from_F_to_its_1_nearest_Si_Å": [1.707, 1.706, 1.706]}, "(0/-2)_above_the_valence_band_eV": [7.088, 7.113]}, "biaxial_strain_on_(0 0 1)": {"strain_%": [-2.0, -1.0, 0.0, 1.0, 2.0], "stress_GPa": [-1.82, -0.88, 0.0, 0.78, 1.53], "volume_change_per_unit_strain": 1.85, "band_gap_eV": [7.834, 7.768, 7.702, 7.633, 7.55], "rise_of_the_valence_top_beyond_its_mean_slope_meV": [-1, -1, 0, 4, 21], "charge_0": {"change_in_formation_energy_meV": [278, 134, 0, -124, -235], "mean_distance_from_F_to_its_1_nearest_Si_Å": [1.579, 1.579, 1.579, 1.579, 1.579]}, "charge_-2": {"change_in_formation_energy_meV": [189, 90, 0, -96, -186], "mean_distance_from_F_to_its_1_nearest_Si_Å": [1.708, 1.707, 1.706, 1.707, 1.705]}}, "uniaxial_stress_along_[1 0 0]_unless_another_is_named": {"strain_%": [-1.0, 0.0, 1.0], "stress_GPa": [-0.8, 0.0, 0.8], "volume_change_per_unit_strain": 0.89, "band_gap_eV": [7.733, 7.702, 7.657], "rise_of_the_valence_top_beyond_its_mean_slope_meV": [0, 0, 13], "charge_0": {"direction": ["[1 1 0]", null, "[0 1 0]"], "change_in_formation_energy_meV": [35, 0, -83], "mean_distance_from_F_to_its_1_nearest_Si_Å": [1.579, 1.579, 1.579]}, "charge_-2": {"direction": ["[1 1 0]", null, "[1 0 0]"], "change_in_formation_energy_meV": [38, 0, -75], "mean_distance_from_F_to_its_1_nearest_Si_Å": [1.707, 1.706, 1.707]}}}, "run_times": ["HSE06 relaxation and search for lower states of the perfect supercell, in the DFT code (144 atoms): 24 s on one H200.", "HSE06 relaxation and search for lower states, in the DFT code, 2 runs (145 atoms): 28 to 39 s each on one H100.", "HSE06 relaxations and searches for lower states under strain of the perfect supercell, in the DFT code, 2 runs (144 atoms): 36 to 37 s each on one H100.", "HSE06 relaxations and searches for lower states under strain of the perfect supercell, in the DFT code, 3 runs (144 atoms): 38 to 68 s each on one H200.", "HSE06 relaxations and searches for lower states under strain, in the DFT code, 2 runs (145 atoms): 153 to 154 s each on one H100.", "DD-r²SCAN relaxation and search for lower states of the perfect supercell, in the DFT code (144 atoms): 47 s on one H200.", "DD-r²SCAN relaxation and search for lower states, in the DFT code, 2 runs (145 atoms): 36 to 37 s each on one H100.", "r²SCAN relaxation and search for lower states of the perfect supercell, in the DFT code (144 atoms): 97 s on 8 vCPUs (AMD EPYC).", "r²SCAN relaxation and search for lower states, in the DFT code, 2 runs (145 atoms): 103 to 417 s each on 8 vCPUs (AMD EPYC, Intel Xeon)."]}